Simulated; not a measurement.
{"formula": "La11Ni4Sn6", "space_group": "C2/m", "property": "Bader charges", "method": {"name": "r²SCAN, with Bader's analysis of the density", "program": "our DFT code", "known_error": "In our tests on over 100 crystals, our DFT code's and VASP's mean charges of an element differed by 0.01 e in the median, and by about 0.3 e at most, in perchlorates, where our DFT code's match a calculation with all the electrons."}, "notes": ["Sites are numbered by element in the order of the structure's list, and are given only where an element's atoms differ by 0.05 e or more.", "A Bader charge is not an oxidation state: in a salt it's usually smaller, and in an alloy it also counts how the atoms share the space.", "Our own script averages the atoms' charges, and gives any maximum of the density on a bond between two like atoms of a non-metal or metalloid to those atoms.", "Electrons between the atoms, as in an electride, count as an atom's unless the density has a maximum there.", "The values leave out spin–orbit coupling."], "values": {"mean_charges_e": {"La": 1.25, "Ni": -0.96, "Sn": -1.66}, "charges_of_unlike_sites_e": {"La1": 0.89, "La2": 1.37, "La3": 1.25, "La4": 1.37, "La5": 1.18, "La6": 1.28, "Sn1": -1.66, "Sn2": -1.4, "Sn3": -1.92}, "mean_basin_volumes_Å3": {"La": 26.9, "Ni": 20.3, "Sn": 41.0}}, "structure": {"cell": {"a": 19.156, "b": 4.596, "c": 14.777, "beta": 106.74}, "sites": [["La", "2a", 0, 0, 0], ["La", "4i", 0.0933, 0, 0.285], ["La", "4i", 0.1497, 0, 0.8568], ["La", "4i", 0.211, 0, 0.6002], ["La", "4i", 0.3375, 0, 0.9213], ["La", "4i", 0.4533, 0, 0.38], ["Ni", "4i", 0.0561, 0, 0.4762], ["Ni", "4i", 0.246, 0, 0.0428], ["Sn", "4i", 0.2582, 0, 0.2322], ["Sn", "4i", 0.3695, 0, 0.5501], ["Sn", "4i", 0.4843, 0, 0.1507]], "relaxed_in": "r²SCAN", "starting_structure": "a guess, made by putting other elements into another crystal's structure, and relaxing or resizing it with learned potentials"}, "ground_state": {"method": "r²SCAN", "program": "our DFT code", "energy_above_hull_meV_per_atom": 6, "magnetic_order": "none"}, "run_times": {"this_property": ["Our DFT code, r²SCAN single point with Bader charges (21 atoms, 180 k-points): 49 s on 16 vCPUs (AMD EPYC)."]}}